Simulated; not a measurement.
{"formula": "FrCeCuTe3", "space_group": "Cmcm", "property": "orbital make-up of the electronic states", "method": {"name": "r²SCAN+rVV10, with Löwdin's projections of the states", "program": "our DFT code", "known_error": "In our tests on 61 crystals, our DFT code and VASP agreed within 0.05 eV on a centre and 1 point on a share nine times in ten, but another choice of orbitals often changes a share by 10 to 60% of itself, and typically moves a centre by 0.1 eV, or by 0.3 for an early metal's d and 0.7 for a metal's p."}, "notes": ["Our DFT code projects the states on free atoms' orbitals, made orthogonal by Löwdin's method, and our own script averages over energy, so counts and shares are approximate.", "A shell's centre is the mean energy of the middle 80% of its filled states, over all its element's atoms, and its marks are the means around their 10% and 90% points. Its count includes its share of the bonds, so a formally empty shell has one too.", "Energies are from the valence-band top, and states are counted down to −12 eV, or −17 for Ce 5d, Te 5s and Te 5p. A shell may have gaps between its marks, so its centre is a mean and needn't be a level. Weight in a distant band can pull a mark far out, and the centre too.", "The shares of the highest filled and the lowest empty state are means over any states that are degenerate with them. Those within 0.3 eV can differ, since a flatter band nearby can outweigh that state.", "The rest of the states lies in shells that aren't named, such as most elements' outer s, or in no orbital, as between the atoms. Most metals' empty p shells aren't projected on, so their neighbours' counts and shares take in part of that weight.", "The d shell of Ce is wide enough to take in part of the neighbours' states, so its weight in the filled states can be too high.", "These states are calculated without spin–orbit coupling, which would split Ce 4f and Te 5p.", "The remaining notes are on the crystal's structure and ground state.", "Nearly all the compounds of Fr from which the hull is built are copies of like elements' compounds, so a missing competing phase is likelier than usual.", "r²SCAN leaves the 4f electron of trivalent Ce at the Fermi level, which can make an insulator a metal. A partly filled 4f shell has several states in r²SCAN, and a calculation can end in one that is up to 0.1 eV per atom above the lowest.", "r²SCAN+rVV10 puts Cu's and Ag's filled d levels too high, so such a compound's gap is typically 0.6 to 1.1 eV too narrow, and can close.", "With spin–orbit coupling a gap in r²SCAN+rVV10 is usually too narrow, so it needn't be nearer the real one than the gap without."], "caution": "The crystal's structure or ground state is in some doubt; see the notes after the results.", "values": {"filled_shells": {"Ce 5d": {"electrons_per_atom": 2.3, "centre_eV": null, "lower_mark_eV": null, "upper_mark_eV": -0.9}, "Ce 4f": {"electrons_per_atom": 1.1, "centre_eV": -0.61, "lower_mark_eV": -1.8, "upper_mark_eV": -0.2}, "Cu 3d": {"electrons_per_atom": 9.8, "centre_eV": -1.96, "lower_mark_eV": -2.8, "upper_mark_eV": -0.7}, "Te 5s": {"electrons_per_atom": 1.7, "centre_eV": -10.4, "lower_mark_eV": -10.9, "upper_mark_eV": -8.7}, "Te 5p": {"electrons_per_atom": 4.6, "centre_eV": -1.88, "lower_mark_eV": -3.4, "upper_mark_eV": -0.5}}, "shares_within_0.3_eV_of_the_valence_band_top_percent": {"Te 5p": 51, "Ce 4f": 22, "Cu 3d": 22, "Ce 5d": 3, "the rest": 2}, "shares_within_0.3_eV_of_the_conduction_band_bottom_percent": {"Ce 4f": 96, "Te 5p": 2, "Ce 5d": 1, "the rest": 1}, "shares_of_the_highest_filled_state_percent": {"Ce 4f": 42, "Te 5p": 38, "Cu 3d": 19, "the rest": 1}, "shares_of_the_lowest_empty_state_percent": {"Ce 4f": 98, "Cu 3d": 1, "the rest": 1}}, "structure": {"cell": {"a": 4.384, "b": 17.039, "c": 11.506}, "sites": [["Fr", "4c", 0, 0.2591, 0.25], ["Ce", "4a", 0, 0, 0], ["Cu", "4c", 0, 0.5339, 0.25], ["Te", "4c", 0, 0.9443, 0.25], ["Te", "8f", 0, 0.3801, 0.5622]], "relaxed_in": "r²SCAN+rVV10", "starting_structure": "a guess, made by putting other elements into another crystal's structure, with its cell estimated from like compounds, by learned potentials and a fit to DFT's volumes"}, "ground_state": {"method": "r²SCAN+rVV10", "program": "our DFT code", "energy_above_hull_meV_per_atom": 0, "magnetic_order": "none"}, "notes_on_the_results": {"notes": ["Part of Ce 5d lies far down, among the s bands, which pull its lower mark down to −9.3 eV, and can pull its centre too, which comes out at −2.73 eV, so neither is given as a value.", "The remaining notes are on the crystal's structure and ground state.", "Its Ce comes out tetravalent, with no moment, which is doubtful in a compound without N, O, F or Cl: in our tests Ce was trivalent in all 30 such compounds that had a gap and a measured structure, though most of their formulas ask for that. So the real crystal, if it exists, may have moments on Ce, and then a narrower gap or none, whatever the method's usual error."]}, "run_times": {"this_property": ["Our DFT code, r²SCAN+rVV10 single point with density of states (12 atoms, 147 k-points, 845-point k-mesh for the density of states): 1.9 min on 16 vCPUs (Intel Xeon)."]}}